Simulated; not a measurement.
{"title": "A metal's adatom takes a ligand from the terrace and desorbs (the metal and its face: W on W(110); the element that it takes: I; the atoms of that element that it already has: 1; its other ligands, which are O atoms: 0; the atoms of that element on the cell's terrace: 1)", "sort": "a metal's adatom takes a ligand from the terrace and desorbs", "series": [{"series": "A metal's adatom takes a ligand from the terrace and desorbs (the element that it takes: I; the atoms of that element that it already has: 1; its other ligands, which are O atoms: 0; the atoms of that element on the cell's terrace: 1)", "what_changes": "the metal and its face", "here": "W on W(110)"}, {"series": "A metal's adatom takes a ligand from the terrace and desorbs (the metal and its face: W on W(110); the atoms of that element that it already has: 1; its other ligands, which are O atoms: 0; the atoms of that element on the cell's terrace: 1)", "what_changes": "the element that it takes", "here": "I"}, {"series": "A metal's adatom takes a ligand from the terrace and desorbs (the metal and its face: W on W(110); the element that it takes: I; its other ligands, which are O atoms: 0; the atoms of that element on the cell's terrace: 1)", "what_changes": "the atoms of that element that it already has", "here": 1}, {"series": "A metal's adatom takes a ligand from the terrace and desorbs (the metal and its face: W on W(110); the element that it takes: I; the atoms of that element that it already has: 1; its other ligands, which are O atoms: 0)", "what_changes": "the atoms of that element on the cell's terrace", "here": 1}], "method": "The structures were to be converged with r²SCAN+rVV10 on a slab, in the DFT code, after any search for them with a learned potential.", "no_result": "The step wasn't searched, since each of the site's lowest forms in a learned potential lost or gained a ligand, or rearranged otherwise, as DFT relaxed it.", "run_times": ["search for an adatom's site with the learned potential PET-MAD and D3(BJ), 2 runs (67 atoms): 280 to 282 s each on 16 vCPUs (Intel Xeon).", "r²SCAN+rVV10 relaxation, with the learned potential PET-MAD choosing the steps, 6 runs (67 atoms): 195 to 974 s each on 16 vCPUs (AMD EPYC, AMD EPYC 9755, Intel Xeon).", "r²SCAN+rVV10 single point, with a search for lower electronic states, 6 runs (67 atoms): 650 to 2,240 s each on 16 vCPUs (AMD EPYC, Intel Xeon).", "r²SCAN+rVV10 relaxations of a molecule in the DFT code, from several shapes and spins (3 atoms): 1,427 s on 8 vCPUs (Intel Xeon)."]}